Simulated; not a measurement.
{"series": "Selective deposition: each precursor on a layer of OctSH [1-octanethiol] on bare Ru(0001)", "what_changes": "the precursor", "about": "These values are gathered from the members' own records, and the series may have further members that aren't given here. A pair of members is compared in the methods that have both. The methods disagree on it if two put it in opposite orders, each by more than any stated margin, and it's otherwise too close to tell if one is within that margin. Signs are counted likewise. A percentage is null where the mean size is within the margin. Agreement between methods doesn't show that they're right.", "quantities": [{"quantity": "the whole precursor's adsorption energy on the full layer, in eV", "methods_and_checks": ["Plane-wave PAW DFT on slabs in the DFT code. Learned potentials proposed the structures, r²SCAN+rVV10 converged them, and any other method is a single point on those. Energies have no zero-point terms. Each member has the fastest of its searched reactions, by transition-state theory at 250 °C and 10 Pa, so the sort can change along the series. A product can fall back until its by-product leaves, or until a further step uses it up, which is assumed to take a second. An H atom that splits off an arriving molecule on a metal is assumed not to return. The layer is one packing in a small periodic cell, on an ideal slab, and a missing molecule repeats in every cell. A real layer has a range of gaps, and boundaries and dirt, and can spread aside to make room. A co-reactant can also change it, as by hydrolysing a silane's remaining ligands. So these numbers don't say whether a real film grows. No barrier in a layer has been checked against a measurement. Forty cases on layers were searched again, from another seed and with twice the effort. In r²SCAN+rVV10, 76 bound states moved by 0.06 eV on average (5% of the binding), and three were lower by 0.2 to 0.9 eV. 126 reactions' tops moved by 0.15 eV (13% of their mean distance from the gas's level): 12 were lower by 0.2 to 1.3 eV, and 14 higher by 0.2 to 1.0. So the fastest rate at 250 °C moved over a hundredfold on 17 of 75 faces. Both searches share their potentials and their rules for sites, and can miss the same path. These are calculated steps on ideal slabs, and no forecast of whether or where a film grows, even where the methods agree. A rule that we built on such steps called 22 of 50 published cases of selective deposition rightly (44%), where always saying “no selectivity” gets 25."], "members": [{"member": "Hf(NMe₂)₄ [tetrakis(dimethylamido)hafnium]", "r²SCAN+rVV10": -0.5, "rev-vdW-DF2": -0.44, "optB88-vdW": -0.7}, {"member": "HfCl₄ [hafnium tetrachloride]", "r²SCAN+rVV10": -0.29, "rev-vdW-DF2": -0.26, "optB88-vdW": -0.41}, {"member": "Ru(EtCp)₂ [bis(ethylcyclopentadienyl)ruthenium]", "r²SCAN+rVV10": -0.45, "rev-vdW-DF2": -0.38, "optB88-vdW": -0.61}, {"member": "Ru(tmm)(CO)₃ [tricarbonyl(trimethylenemethane)ruthenium]", "r²SCAN+rVV10": -0.32, "rev-vdW-DF2": -0.26, "optB88-vdW": -0.42}, {"member": "RuO₄ [ruthenium tetroxide]", "note": "It binds more strongly beyond a barrier to its entry. It's held by a transfer of charge, with no bond, and so this depends on its coverage.", "r²SCAN+rVV10": -0.78, "rev-vdW-DF2": -0.63, "optB88-vdW": -0.78}]}, {"quantity": "the energy of the fastest reaction's top on the full layer, from the reactants, in eV"}, {"quantity": "the whole precursor's adsorption energy on the layer with one molecule missing, in eV", "methods_and_checks": ["Plane-wave PAW DFT on slabs in the DFT code. Learned potentials proposed the structures, r²SCAN+rVV10 converged them, and any other method is a single point on those. Energies have no zero-point terms. Each member has the fastest of its searched reactions, by transition-state theory at 250 °C and 10 Pa, so the sort can change along the series. A product can fall back until its by-product leaves, or until a further step uses it up, which is assumed to take a second. An H atom that splits off an arriving molecule on a metal is assumed not to return. The layer is one packing in a small periodic cell, on an ideal slab, and a missing molecule repeats in every cell. A real layer has a range of gaps, and boundaries and dirt, and can spread aside to make room. A co-reactant can also change it, as by hydrolysing a silane's remaining ligands. So these numbers don't say whether a real film grows. No barrier in a layer has been checked against a measurement. Forty cases on layers were searched again, from another seed and with twice the effort. In r²SCAN+rVV10, 76 bound states moved by 0.06 eV on average (5% of the binding), and three were lower by 0.2 to 0.9 eV. 126 reactions' tops moved by 0.15 eV (13% of their mean distance from the gas's level): 12 were lower by 0.2 to 1.3 eV, and 14 higher by 0.2 to 1.0. So the fastest rate at 250 °C moved over a hundredfold on 17 of 75 faces. Both searches share their potentials and their rules for sites, and can miss the same path. These are calculated steps on ideal slabs, and no forecast of whether or where a film grows, even where the methods agree. A rule that we built on such steps called 22 of 50 published cases of selective deposition rightly (44%), where always saying “no selectivity” gets 25."], "members": [{"member": "Hf(NMe₂)₄ [tetrakis(dimethylamido)hafnium]", "r²SCAN+rVV10": -0.62, "rev-vdW-DF2": -0.55, "optB88-vdW": -0.84}, {"member": "HfCl₄ [hafnium tetrachloride]", "note": "It binds more strongly beyond a barrier to its entry.", "r²SCAN+rVV10": -0.35, "rev-vdW-DF2": -0.31, "optB88-vdW": -0.48}, {"member": "Ru(EtCp)₂ [bis(ethylcyclopentadienyl)ruthenium]", "r²SCAN+rVV10": -0.54, "rev-vdW-DF2": -0.49, "optB88-vdW": -0.74}, {"member": "Ru(tmm)(CO)₃ [tricarbonyl(trimethylenemethane)ruthenium]", "r²SCAN+rVV10": -0.38, "rev-vdW-DF2": -0.28, "optB88-vdW": -0.47}, {"member": "RuO₄ [ruthenium tetroxide]", "r²SCAN+rVV10": -4.2, "rev-vdW-DF2": -3.7, "optB88-vdW": -3.74}]}, {"quantity": "the energy of the fastest reaction's top on the layer with one molecule missing, from the reactants, in eV"}]}